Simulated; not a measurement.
{"formula": "CdAl2B28", "space_group": "P1", "property": "effective masses", "method": {"name": "r²SCAN without spin–orbit coupling or phonons, as the bare bands' conductivity masses, averaged over each edge's carriers at 300 K", "program": "The DFT code and BoltzTraP2 26.3.1", "known_error": "In our tests against HSE06 with spin–orbit coupling, r²SCAN's mean masses were 8% off for the electrons of 12 semiconductors and 13% off for the holes of nine, which were mostly too light."}, "notes": ["A carrier's mass is the harmonic mean over directions.", "The distance to the next band is the least at one k-point, among the states within 0.1 eV of the edge.", "The calculated cell is nearly 2 copies of a smaller one. That folds the bands, so the next band can be the same one, brought from another wavevector."], "structure": {"cell": {"a": 7.191, "b": 7.194, "c": 10.969, "alpha": 102.58, "beta": 101.27, "gamma": 111.39}, "sites": [["Cd", "1a", 0.0003, -0.0018, -0.0022], ["Cd", "1a", 0.1972, 0.4737, 0.2733], ["Al", "1a", 0.5546, 0.1791, 0.6173], ["Al", "1a", 0.5804, 0.4687, 0.8862], ["Al", "1a", 0.6136, 0.7639, 0.1507], ["Al", "1a", 0.9358, 0.5231, 0.5787], ["B", "1a", 0.1918, 0.0953, 0.2741], ["B", "1a", 0.1915, 0.2524, 0.4332], ["B", "1a", 0.1929, 0.5961, 0.774], ["B", "1a", 0.1945, 0.7539, 0.9315], ["B", "1a", 0.2122, 0.1089, 0.5481], ["B", "1a", 0.2147, 0.3574, 0.7979], ["B", "1a", 0.2169, 0.6091, 0.0483], ["B", "1a", 0.2214, 0.8632, 0.2993], ["B", "1a", 0.2301, 0.3684, 0.9654], ["B", "1a", 0.2349, 0.8722, 0.4669], ["B", "1a", 0.3511, 0.1117, 0.4235], ["B", "1a", 0.3476, 0.6083, 0.9269], ["B", "1a", 0.3614, 0.2745, 0.7083], ["B", "1a", 0.3624, 0.6746, 0.6779], ["B", "1a", 0.3653, 0.5193, 0.5247], ["B", "1a", 0.3635, 0.7767, 0.2095], ["B", "1a", 0.3671, 0.0175, 0.0238], ["B", "1a", 0.3682, 0.1774, 0.1827], ["B", "1a", 0.399, 0.2844, 0.0499], ["B", "1a", 0.4028, 0.7885, 0.5505], ["B", "1a", 0.5021, 0.0147, 0.1796], ["B", "1a", 0.5051, 0.5139, 0.6772], ["B", "1a", 0.5544, 0.1866, 0.9677], ["B", "1a", 0.5579, 0.4389, 0.2189], ["B", "1a", 0.5644, 0.6764, 0.3109], ["B", "1a", 0.5578, 0.9371, 0.7199], ["B", "1a", 0.5618, 0.6937, 0.4697], ["B", "1a", 0.5624, 0.1738, 0.8078], ["B", "1a", 0.6179, 0.7814, 0.9593], ["B", "1a", 0.6216, 0.5228, 0.5495], ["B", "1a", 0.6267, 0.2852, 0.4592], ["B", "1a", 0.6229, 0.7679, 0.7983], ["B", "1a", 0.624, 0.0206, 0.0496], ["B", "1a", 0.6271, 0.2687, 0.2996], ["B", "1a", 0.6783, 0.4419, 0.0918], ["B", "1a", 0.6843, 0.9468, 0.5901], ["B", "1a", 0.7817, 0.1711, 0.2187], ["B", "1a", 0.7858, 0.6779, 0.7182], ["B", "1a", 0.8204, 0.1876, 0.5568], ["B", "1a", 0.8168, 0.4393, 0.2443], ["B", "1a", 0.8156, 0.2797, 0.0852], ["B", "1a", 0.8192, 0.7855, 0.5884], ["B", "1a", 0.821, 0.6818, 0.0599], ["B", "1a", 0.8178, 0.9422, 0.7446], ["B", "1a", 0.8327, 0.8489, 0.3457], ["B", "1a", 0.8329, 0.3508, 0.8401], ["B", "1a", 0.9499, 0.0877, 0.3033], ["B", "1a", 0.9559, 0.5927, 0.8023], ["B", "1a", 0.9634, 0.0981, 0.4696], ["B", "1a", 0.9674, 0.3479, 0.7213], ["B", "1a", 0.9681, 0.5976, 0.969], ["B", "1a", 0.9702, 0.8499, 0.2232], ["B", "1a", 0.9895, 0.2055, 0.8357], ["B", "1a", 0.9921, 0.7063, 0.3371], ["B", "1a", 0.9891, 0.3634, 0.9924], ["B", "1a", 0.9948, 0.8595, 0.4946]], "relaxed_in": "r²SCAN", "starting_structure": "a guess, made by putting other elements into another crystal's structure, and relaxing or resizing it with learned potentials"}, "values": {"electron_mass_mₑ": 0.81, "electron_masses_by_direction_mₑ": {"at 23° from [1−11]": 0.57, "at 7° from [10−1]": 0.72, "at 18° from the normal to the ac plane": 1.8}, "electron_density_of_states_mass_mₑ": 1.3, "effective_density_of_conduction_states_at_300_K_per_cm3": 3.9e+19, "distance_to_the_next_conduction_band_eV": 0.64, "hole_mass_mₑ": 1.2, "hole_masses_by_direction_mₑ": {"at 19° from [1−10]": 0.7, "at 19° from the normal to the ab plane": 1.2, "at 4° from [110]": 2.8}, "hole_density_of_states_mass_mₑ": 2.2, "effective_density_of_valence_states_at_300_K_per_cm3": 8.2e+19, "distance_to_the_next_valence_band_eV": 0.02}, "ground_state": {"method": "r²SCAN", "program": "dft", "energy_above_hull_meV_per_atom": 0, "magnetic_order": "none"}, "notes_on_the_results": {"notes": ["The remaining notes are on the crystal's structure and ground state.", "At its size, the gap in r²SCAN is typically 20 to 40% too narrow, by our tests, and can be under half the real one."]}, "run_times": {"this_property": ["r²SCAN single point with band energies, 6 runs (62 atoms, 60 k-points): from 21 s (bands at 68 k-points) to 4.0 min (bands at 320 k-points) on 16 vCPUs, summing to 11 min.", "BoltzTraP2, band interpolation and Boltzmann transport (62 atoms, 4 bands, 565 irreducible k-points): 5 s on 4 vCPUs (AMD EPYC).", "Together these used 3.0 vCPU-hours."]}}